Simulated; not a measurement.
{"material": "Fm-3m LuS(100) on R-3 CaPdF₆(11-20)", "family": "metals on semiconductors and insulators", "design": {"substrate": "CaPdF6", "film": "LuS", "fit": 1}, "method": "Our DFT code. r²SCAN+rVV10 with PAW at 480 eV and a dipole correction, on two stoichiometric slabs that meet at one interface, in vacuum. A metal's slab is about 12 Å thick, and another's about 18 to 22 Å, or less in the densest crystals. The learned potential PET-MAD, with D3, thins the strained film, relaxes each slab's far face, and searches the placings of a few stored endings. It moves a magnetic metal, and some other magnets, only as a whole, and those thin as a usual metal does. For up to three pairs of endings, DFT then relaxes up to 6 Å on each side of the interface, with the rest of the film rigid, and the same atoms of each slab alone. The values are those of the pair with the highest work of separation less the cost of its two cuts, which is the potential's less what the bare slabs gain in DFT. Band edges are the unstrained bulk crystals' in HSE06, plus spin–orbit shifts from r²SCAN in VASP where an element is as heavy as Cu (in a magnet, only with Se, Br, Te or I). They are lined up by the atoms' potentials in each slab's middle, and followed to the interface along any field there. Where a metal's carriers enter r²SCAN's own bands, they are read just behind the relaxed atoms. The crystals were relaxed once beforehand in VASP's r²SCAN+rVV10, and PET-MAD ranked their faces.", "check_against_measurements": {"summary": "The barriers were compared with published measurements on 249 pairs, whatever face was measured and with a pair's two barriers related by its measured gap, and were 0.45 eV off for electrons and 0.53 for holes (root mean square), with the largest misses on wide gaps. Their differences between two substrates under one metal beat predicting none, though for electrons only narrowly without the gaps of over 5 eV, but those between two metals on one substrate didn't: they were 0.44 eV off against 0.38, though 70% of those measured at 0.2 eV or more had the right sign. The works were compared with those of 62 pairs, mostly from liquid drops on ceramics or glass and then raised by 28% (the median by which the solid metals' calculated surface energies exceed their liquids' measured surface tensions), and were 0.76 J/m² too high on average, most of all on nitrides, SiC and diamond, and their differences were worse than predicting none (1.04 against 0.54 J/m²). The dipole is unchecked. Where two metals' barriers were calculated to differ by 0.65 eV or more, the measured difference was typically a third of that, so a ranking of metals is the calculation's, and may not hold in real contacts. The 25 electron barriers that were calculated at 0.6 eV or less, with 1.5 eV or more for holes, were 0.5 eV too low on average. About a fifth of the library was added after this comparison: most of its magnets, ordered alloys and semimetals, every crystal of over 24 atoms, and those with Pr, Nd or a noble gas. Eleven electron barriers with those metals, seven of them Cr's, were then 0.77 eV off, or 0.43 without Cr on BN, which was 2.2 eV too low. Three more were stopped unfinished.", "properties": {"electron barrier": {"bar": "missed, with an error in a change of substrate of 0.63 eV, against a bar of 0.40 and 1.31 for predicting no change", "least_change_taken_as_resolved": "0.65 eV"}, "hole barrier": {"bar": "missed, with an error in a change of substrate of 0.80 eV, against a bar of 0.40 and 1.71 for predicting no change", "least_change_taken_as_resolved": "0.8 eV"}}, "failed": {"a barrier's change between two metals on one substrate": "an error of 0.44 eV, against a bar of 0.40 and 0.38 for predicting no change", "work of separation": "an error in a change of 1.04 J/m², against a bar of 0.45 and 0.54 for predicting no change"}}, "known_limit": "Against measurements of liquid metals on crystals with a gap, this method's works of separation did worse than predicting no change. They are those of ideal, clean faces, and can be many times the measured ones, above all on diamond, SiC and nitrides. Where our DFT code holds a lanthanide's 4f shell in the core, it uses pslibrary's PAW files with an added f projector. That projector was set by agreement with VASP, so a repeat in VASP isn't wholly independent. Our DFT code often warns that a k-mesh, which is shifted off Γ, lacks the crystal's symmetry. For 107 bulk crystals with that warning, the HSE06 gaps were within 0.1 eV of VASP's. Its effect on the slabs is untested.", "no_result": "In the learned potential PET-MAD the two crystals' atoms mix at once, so the search found no abrupt interface.", "run_times": ["HSE06 band edges of a bulk crystal in our DFT code (8 atoms): 24 s on 16 vCPUs (AMD EPYC).", "r²SCAN+rVV10 potentials and edges of a bulk crystal in our DFT code (8 atoms): 11 s on 16 vCPUs (Intel Xeon)."]}